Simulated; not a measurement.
{"formula": "Cs2Sn2Ge2O7", "space_group": "P-3m1", "property": "orbital make-up of the electronic states", "method": {"name": "r²SCAN, with Löwdin's projections of the states", "program": "our DFT code", "known_error": "In our tests on 61 crystals, our DFT code and VASP agreed within 0.05 eV on a centre and 1 point on a share nine times in ten, but another choice of orbitals often changes a share by 10 to 60% of itself, and typically moves a centre by 0.1 eV, or by 0.3 for an early metal's d and 0.7 for a metal's p."}, "notes": ["Our DFT code projects the states on free atoms' orbitals, made orthogonal by Löwdin's method, and our own script averages over energy, so counts and shares are approximate.", "A shell's centre is the mean energy of the middle 80% of its filled states, over all its element's atoms, and its marks are the means around their 10% and 90% points. Its count includes its share of the bonds, so a formally empty shell has one too.", "What a shell has below the lowest energy that is counted, as in the 2s bands of N, O and F, is left out, so its count can be short.", "Energies are from the valence-band top, and states are counted down to −12 eV, or −17 for Cs 5p, Sn 5s and Ge 4s. A shell may have gaps between its marks, so its centre is a mean and needn't be a level. Weight in a distant band can pull a mark far out, and the centre too.", "The shares of the highest filled and the lowest empty state are means over any states that are degenerate with them. Those within 0.3 eV can differ, since a flatter band nearby can outweigh that state.", "The rest of the states lies in shells that aren't named, such as most elements' outer s, or in no orbital, as between the atoms. Most metals' empty p shells aren't projected on, so their neighbours' counts and shares take in part of that weight.", "The empty d shell of Cs isn't projected on, so the other atoms' shares take in part of that weight.", "These states are calculated without spin–orbit coupling, which would split Cs 5p and Sn 5p.", "The remaining notes are on the crystal's structure and ground state.", "The gap in r²SCAN is typically 20 to 30% too narrow, by our tests."], "values": {"filled_shells": {"Cs 5p": {"electrons_per_atom": 5.9, "centre_eV": -7.22, "lower_mark_eV": -7.7, "upper_mark_eV": -6.2}, "Sn 5s": {"electrons_per_atom": 1.5, "centre_eV": -3.78, "lower_mark_eV": -7.5, "upper_mark_eV": -0.1}, "Sn 5p": {"electrons_per_atom": 1.3, "centre_eV": -2.54, "lower_mark_eV": -5.4, "upper_mark_eV": -0.2}, "Ge 4s": {"electrons_per_atom": 0.5, "centre_eV": -7.92, "lower_mark_eV": -9.1, "upper_mark_eV": -5.2}, "Ge 4p": {"electrons_per_atom": 1.0, "centre_eV": -4.74, "lower_mark_eV": -7.3, "upper_mark_eV": -3.1}, "O 2p": {"electrons_per_atom": 5.1, "centre_eV": -3.01, "lower_mark_eV": -6.5, "upper_mark_eV": -1.5}}, "shares_within_0.3_eV_of_the_valence_band_top_percent": {"O 2p": 36, "Sn 5s": 36, "Sn 5p": 22, "Ge 4p": 1, "the rest": 4}, "shares_within_0.3_eV_of_the_conduction_band_bottom_percent": {"Sn 5p": 66, "O 2p": 15, "Ge 4s": 3, "the rest": 15}, "shares_of_the_highest_filled_state_percent": {"Sn 5s": 45, "O 2p": 32, "Sn 5p": 16, "Ge 4p": 3, "Ge 4s": 1, "the rest": 3}, "shares_of_the_lowest_empty_state_percent": {"Sn 5p": 68, "O 2p": 13, "Ge 4s": 3, "the rest": 16}}, "structure": {"cell": {"a": 5.809, "c": 8.692}, "sites": [["Cs", "2d", "1/3", "2/3", 0.4029], ["Sn", "2d", "1/3", "2/3", 0.8761], ["Ge", "2c", 0, 0, 0.2014], ["O", "1a", 0, 0, 0], ["O", "6i", 0.1649, 0.8351, 0.7335]], "relaxed_in": "r²SCAN", "starting_structure": "a guess, made by putting other elements into another crystal's structure, and relaxing or resizing it with learned potentials"}, "ground_state": {"method": "r²SCAN", "program": "our DFT code", "energy_above_hull_meV_per_atom": 0, "magnetic_order": "none"}, "notes_on_the_results": {"notes": ["The highest energy at which Cs 5p holds most of the states is −6.62 eV, with no empty range between that and the next filled states."]}, "run_times": {"this_property": ["Our DFT code, r²SCAN single point with density of states (13 atoms, 75 k-points, 847-point k-mesh for the density of states): 17 s on 16 vCPUs (Intel Xeon)."]}}